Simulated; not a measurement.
{"formula": "FrCaAsO4", "space_group": "P2_1/m", "property": "Bader charges", "method": {"name": "r²SCAN, with Bader's analysis of the density", "program": "our DFT code", "known_error": "In our tests on over 100 crystals, our DFT code's and VASP's mean charges of an element differed by 0.01 e in the median, and by about 0.3 e at most, in perchlorates, where our DFT code's match a calculation with all the electrons."}, "notes": ["A Bader charge is not an oxidation state: in a salt it's usually smaller, and in an alloy it also counts how the atoms share the space.", "Our own script averages the atoms' charges, and gives any maximum of the density on a bond between two like atoms of a non-metal or metalloid to those atoms.", "The values leave out spin–orbit coupling.", "The remaining notes are on the crystal's structure and ground state.", "Nearly all the compounds of Fr from which the hull is built are copies of like elements' compounds, so a missing competing phase is likelier than usual.", "The gap in r²SCAN is typically 20 to 30% too narrow, by our tests."], "structure": {"cell": {"a": 5.821, "b": 5.979, "c": 8.103, "beta": 107.72}, "sites": [["Fr", "2e", 0.2076, 0.25, 0.4343], ["Ca", "2e", 0.2894, 0.25, 0.961], ["As", "2e", 0.746, 0.25, 0.8537], ["O", "2e", 0.9132, 0.25, 0.7157], ["O", "2e", 0.9429, 0.25, 0.0556], ["O", "4f", 0.4456, 0.5283, 0.1705]], "relaxed_in": "r²SCAN", "starting_structure": "a guess, made by putting other elements into another crystal's structure, with its cell estimated from like compounds, by learned potentials and a fit to DFT's volumes"}, "values": {"mean_charges_e": {"Fr": 0.9, "Ca": 1.63, "As": 2.73, "O": -1.32}, "mean_basin_volumes_Å3": {"Fr": 40.6, "Ca": 12.6, "As": 7.7, "O": 17.8}}, "ground_state": {"method": "r²SCAN", "program": "our DFT code", "energy_above_hull_meV_per_atom": 0, "magnetic_order": "none"}, "run_times": {"this_property": ["Our DFT code, r²SCAN single point with Bader charges (14 atoms, 160 k-points): 22 s on 16 vCPUs (Intel Xeon)."]}}